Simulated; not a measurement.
{"series": "O replaced by 2 Br (4/3 for each (1×1) cell), on bare (-111) faces of the class: oxide", "what_changes": "the material, and with it the slab's cell and thickness", "about": "These values are gathered from the members' own records, and the series may have further members that aren't given here. A pair of members is compared in the methods that have both. The methods disagree on it if two put it in opposite orders, each by more than any stated margin, and it's otherwise too close to tell if one is within that margin. Signs are counted likewise. A percentage is null where the mean size is within the margin. Agreement between methods doesn't show that they're right.", "quantities": [{"quantity": "the mean energy of O(surface) + 2 HBr(g) → 2 Br(surface) + H₂O(g), in eV", "methods_and_checks": ["r²SCAN+rVV10, on the lowest structures that a search on learned potentials and DFT's relaxations found. A mean or a change counts from the starting surface. RPBE, rev-vdW-DF2 and HSE06 are single points on the r²SCAN+rVV10 structures and lattice, and of those only rev-vdW-DF2 has dispersion. The cell keeps the untreated lattice, so a modified layer can be strained. Energies have no zero-point, thermal or spin–orbit terms, and none is a barrier. These values haven't been checked against measurements."], "members": [{"member": "bare monoclinic HfO₂(-111), at 3.1 per nm²", "note": "The added atoms lie on the surface, and break none of its back bonds.", "r²SCAN+rVV10": -1.86, "RPBE": -0.67, "rev-vdW-DF2": -1.52, "HSE06": -1.42}, {"member": "bare monoclinic ZrO₂(-111), at 3.0 per nm²", "note": "The added atoms lie on the surface, and break none of its back bonds.", "r²SCAN+rVV10": -1.92, "RPBE": -0.76, "rev-vdW-DF2": -1.6, "HSE06": -1.51}], "agreement": {"margin": 0.03, "all methods": {"on_each_member's_sign": {"agree": 2, "disagree": 0}, "on_each_pair's_order": {"agree": 1, "disagree": 0}}, "RPBE against r²SCAN+rVV10": {"on_each_member's_sign": {"agree": 2, "disagree": 0}, "on_each_pair's_order": {"agree": 1, "disagree": 0}, "mean_difference": 1.17, "mean_absolute_difference_as_percent_of_the_mean_size": 62.2, "mean_absolute_difference_in_changes_between_members_as_percent_of_their_mean_size": 50.0}, "rev-vdW-DF2 against r²SCAN+rVV10": {"on_each_member's_sign": {"agree": 2, "disagree": 0}, "on_each_pair's_order": {"agree": 1, "disagree": 0}, "mean_difference": 0.33, "mean_absolute_difference_as_percent_of_the_mean_size": 17.5, "mean_absolute_difference_in_changes_between_members_as_percent_of_their_mean_size": 33.3}, "HSE06 against r²SCAN+rVV10": {"on_each_member's_sign": {"agree": 2, "disagree": 0}, "on_each_pair's_order": {"agree": 1, "disagree": 0}, "mean_difference": 0.425, "mean_absolute_difference_as_percent_of_the_mean_size": 22.5, "mean_absolute_difference_in_changes_between_members_as_percent_of_their_mean_size": 50.0}}}, {"quantity": "the rise of the vacuum level over the slab's inside, in eV", "methods_and_checks": ["r²SCAN+rVV10, on the lowest structures that a search on learned potentials and DFT's relaxations found. A mean or a change counts from the starting surface. RPBE, rev-vdW-DF2 and HSE06 are single points on the r²SCAN+rVV10 structures and lattice, and of those only rev-vdW-DF2 has dispersion. The cell keeps the untreated lattice, so a modified layer can be strained. Energies have no zero-point, thermal or spin–orbit terms, and none is a barrier. These values haven't been checked against measurements."], "members": [{"member": "bare monoclinic HfO₂(-111), at 3.1 per nm²", "r²SCAN+rVV10": 1.12, "RPBE": 1.12, "rev-vdW-DF2": 0.98, "HSE06": 1.15}, {"member": "bare monoclinic ZrO₂(-111), at 3.0 per nm²", "r²SCAN+rVV10": 1.25, "RPBE": 1.22, "rev-vdW-DF2": 1.09, "HSE06": 1.26}], "agreement": {"margin": 0.03, "all methods": {"on_each_member's_sign": {"agree": 2, "disagree": 0}, "on_each_pair's_order": {"agree": 1, "disagree": 0}}, "RPBE against r²SCAN+rVV10": {"on_each_member's_sign": {"agree": 2, "disagree": 0}, "on_each_pair's_order": {"agree": 1, "disagree": 0}, "mean_difference": -0.015, "mean_absolute_difference_as_percent_of_the_mean_size": 1.3, "mean_absolute_difference_in_changes_between_members_as_percent_of_their_mean_size": 23.1}, "rev-vdW-DF2 against r²SCAN+rVV10": {"on_each_member's_sign": {"agree": 2, "disagree": 0}, "on_each_pair's_order": {"agree": 1, "disagree": 0}, "mean_difference": -0.15, "mean_absolute_difference_as_percent_of_the_mean_size": 12.7, "mean_absolute_difference_in_changes_between_members_as_percent_of_their_mean_size": 15.4}, "HSE06 against r²SCAN+rVV10": {"on_each_member's_sign": {"agree": 2, "disagree": 0}, "on_each_pair's_order": {"agree": 1, "disagree": 0}, "mean_difference": 0.02, "mean_absolute_difference_as_percent_of_the_mean_size": 1.7, "mean_absolute_difference_in_changes_between_members_as_percent_of_their_mean_size": 15.4}}}]}